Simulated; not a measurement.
{"material": "Pm-3m CuAu₃(110) on P6₃cm YInO₃(11-20)", "family": "metals on semiconductors and insulators", "design": {"substrate": "YInO3", "film": "CuAu3", "fit": 1}, "method": "One abrupt interface between two stoichiometric slabs in vacuum, at 0 K, with the film strained to the substrate. Indices are on the axes of each space group's standard setting. Each crystal was relaxed beforehand in r²SCAN+rVV10 in VASP. The learned potential PET-MAD ranked its faces and endings, and with D3 chose the arrangement, and but for magnetic metals and some other magnets set the film's thinning and inner displacements and each slab's far face, which DFT holds as they are. r²SCAN+rVV10 in our DFT code (PAW, 480 eV, dipole correction) relaxed up to 6 Å on each side of the interface, and the same atoms of each slab alone, for up to three pairs of endings. The values are those of the pair with the highest work of separation less the cost of its two cuts, which is the potential's less what the bare slabs gain in DFT. Band edges are those of the unstrained bulk crystals in HSE06, plus any spin–orbit shift from r²SCAN in VASP, lined up by the atoms' potentials in each slab's middle, and followed to the interface along any field there.", "check_against_measurements": {"summary": "The barriers were compared with published measurements on 249 pairs, whatever face was measured and with a pair's two barriers related by its measured gap, and were 0.45 eV off for electrons and 0.53 for holes (root mean square), with the largest misses on wide gaps. Their differences between two substrates under one metal beat predicting none, though for electrons only narrowly without the gaps of over 5 eV, but those between two metals on one substrate didn't: they were 0.44 eV off against 0.38, though 70% of those measured at 0.2 eV or more had the right sign. The works were compared with those of 62 pairs, mostly from liquid drops on ceramics or glass and then raised by 28% (the median by which the solid metals' calculated surface energies exceed their liquids' measured surface tensions), and were 0.76 J/m² too high on average, most of all on nitrides, SiC and diamond, and their differences were worse than predicting none (1.04 against 0.54 J/m²). The dipole is unchecked. Where two metals' barriers were calculated to differ by 0.65 eV or more, the measured difference was typically a third of that, so a ranking of metals is the calculation's, and may not hold in real contacts. The 25 electron barriers that were calculated at 0.6 eV or less, with 1.5 eV or more for holes, were 0.5 eV too low on average. About a fifth of the library was added after this comparison: most of its magnets, ordered alloys and semimetals, every crystal of over 24 atoms, and those with Pr, Nd or a noble gas. Eleven electron barriers with those metals, seven of them Cr's, were then 0.77 eV off, or 0.43 without Cr on BN, which was 2.2 eV too low. Three more were stopped unfinished.", "properties": {"electron barrier": {"bar": "missed, with an error in a change of substrate of 0.63 eV, against a bar of 0.40 and 1.31 for predicting no change", "least_change_taken_as_resolved": "0.65 eV"}, "hole barrier": {"bar": "missed, with an error in a change of substrate of 0.80 eV, against a bar of 0.40 and 1.71 for predicting no change", "least_change_taken_as_resolved": "0.8 eV"}}, "failed": {"a barrier's change between two metals on one substrate": "an error of 0.44 eV, against a bar of 0.40 and 0.38 for predicting no change", "work of separation": "an error in a change of 1.04 J/m², against a bar of 0.45 and 0.54 for predicting no change"}}, "known_limit": "Against measurements of liquid metals on crystals with a gap, this method's works of separation did worse than predicting no change. They are those of ideal, clean faces, and can be many times the measured ones, above all on diamond, SiC and nitrides.", "warnings": ["Only those faces of YInO₃ that have small cells were tried, so it may have one of lower energy.", "Nothing tests how far the two crystals would react in time, or whether this interface could be grown. Other faces, endings or oxygen contents can give very different values."], "substrate": {"formula": "YInO3", "space_group": "P6_3cm", "lattice_lengths_A": [6.275, 6.275, 12.263], "face": "(11-20)", "cells_in_the_ending": 1, "outer_planes_before_relaxing": "In₃O₅, O at 0.4 Å, Y₆O₆ at 1.2 Å, In₃O₅ at 2.2 Å", "on_the_relaxed_bare_face": "each element's outermost atom lies at a depth of 0.0 Å for O, 0.2 Å for In and 1.2 Å for Y", "hse06_gap_eV": 3.57, "r2scan_rvv10_gap_without_spin_orbit_coupling_eV": 2.59, "spin_orbit_coupling_included": true, "bare_ionisation_energy_eV": 6.85, "bare_electron_affinity_eV": 3.27}, "film": {"formula": "CuAu3", "space_group": "Pm-3m", "lattice_lengths_A": [3.999, 3.999, 3.999], "face": "(110)", "cells_in_the_ending": 1, "outer_planes_before_relaxing": "CuAu, Au₂ at 1.4 Å, CuAu at 2.8 Å", "on_the_relaxed_bare_face": "each element's outermost atom lies at a depth of 0.0 Å for Au and 0.1 Å for Cu", "note": "The lattice lengths are the unstrained crystal's, and the bare levels the strained film's.", "bare_work_function_eV": 4.78}, "fit": "6 cells of CuAu₃(110) on 1 of YInO₃(11-20), with [1-10] along [1-100], in 133.3 Å² and 300 atoms; the film is strained by +2.2% and −3.9% in the plane and +0.9% along its normal", "values": {"electron_barrier_eV": 0.56, "hole_barrier_eV": 3.01, "work_of_separation_J_per_m2": 1.34, "shortest_distance_across_A": 1.96, "interface_dipole_eV": 0.95}, "standard_errors": {}, "definitions": {"electron_barrier_eV": "The substrate's conduction edge less the Fermi level.", "hole_barrier_eV": "The Fermi level less the substrate's valence edge.", "work_of_separation_J_per_m2": "The energy to part the interface into two relaxed slabs, with the film still strained.", "shortest_distance_across_A": "The shortest distance between an atom of the substrate and one of the film.", "interface_dipole_eV": "How far joining raises the film's levels against the substrate's, from where a common vacuum level puts them."}, "search": ["the learned potential PET-MAD, with D3's dispersion, relaxed 30 placings of 3 pairs of endings, and has a work of separation of 1.32 J/m² for this one", "YInO₃ ends, before relaxing and in one cell of its face, in In₃O₅, O at 0.4 Å, Y₆O₆ at 1.2 Å, In₃O₅ at 2.2 Å", "CuAu₃ ends, before relaxing and in one cell of its face, in CuAu, Au₂ at 1.4 Å, CuAu at 2.8 Å"], "other_endings": ["in the same DFT with CuAu₃ ending in Au₂, CuAu at 1.4 Å, Au₂ at 2.8 Å, which ranks 0.36 J/m² behind: electron barrier 1.06 eV, hole barrier 2.51 eV, dipole +0.81 eV and work of separation 0.98 J/m², with a bare work function of 5.15 eV for CuAu₃ and Au–O nearest across (its joined cell's furthest atom, of O, moved 0.32 Å)", "in the same DFT with CuAu₃ ending in Au, CuAu at 1.4 Å, Au₂ at 2.8 Å (the cut goes through a plane of Au₂, and leaves it partly filled, with Au), which ranks 0.39 J/m² behind: electron barrier 1.04 eV, hole barrier 2.54 eV, dipole +0.58 eV and work of separation 1.08 J/m², with a bare work function of 4.89 eV for CuAu₃ and Au–O nearest across (its joined cell's furthest atom, of Au, moved 0.68 Å)"], "bonding": "shortest distance across 1.96 Å (Cu–O, the film's atom first); contacts within 1.17 times their covalent radii and 0.7 Å of both atoms' shortest: Cu–O 4.5 per nm² at 1.96–2.01 Å, Au–O 1.5 per nm² at 2.19–2.25 Å, Au–In 3.8 per nm² at 2.74–3.01 Å, Au–Y 1.5 per nm² at 3.32–3.47 Å", "structure": {"cell_A": [[10.869, 0.0, 0.0], [0.0, 12.263, 0.0], [0.0, 0.0, 46.08]], "symbols": "O O O In In In O O O Y Y Y Y Y Y O O O O O O O O O In In In O O O O O O In In In O O O Y Y Y Y Y Y O O O O O O O O O In In In O O O O O O In In In O O O Y Y Y Y Y Y O O O O O O O O O In In In O O O O O O In In In O O O Y Y Y Y Y Y O O O O O O O O O In In In O O O O O O In In In O O O Y Y Y Y Y Y O O O O O O O O O In In In O O O O O O In In In O O O Y Y Y Y Y Y O O O O O O O O O In In In O O O Au Au Cu Au Au Au Cu Au Au Au Cu Au Au Au Cu Au Au Au Cu Au Au Au Cu Au Au Au Cu Au Au Au Cu Au Au Au Cu Au Au Au Cu Au Au Au Cu Au Au Au Cu Au Au Au Cu Au Au Au Cu Au Au Au Cu Au Au Au Cu Au Au Au Cu Au Au Au Cu Au Au Au Cu Au Au Au Cu Au Au Au Cu Au Au Au Cu Au Au Au Cu Au Au Au Cu Au Au Au Cu Au Au Au Cu Au Au Au Cu Au Au Au Cu Au Au Au Cu Au Au Au Cu Au", "substrate_atoms": 180, "positions_from_the_learned_potential_A": [[0.0, 7.45, 6.91], [7.38, 11.36, 7.05], [3.5, 11.36, 7.05], [0.0, 9.47, 7.16], [7.25, 9.35, 7.17], [3.63, 9.35, 7.16], [7.14, 7.33, 7.09], [3.74, 7.34, 7.09], [0.0, 11.48, 7.2], [5.44, 12.05, 8.22], [5.44, 6.12, 8.13], [1.85, 0.36, 8.16], [9.1, 6.65, 8.17], [9.02, 0.36, 8.16], [1.78, 6.65, 8.17], [5.44, 3.82, 8.12], [5.44, 9.69, 8.22], [1.82, 2.72, 8.08], [9.07, 9.06, 8.21], [9.05, 2.72, 8.08], [1.81, 9.06, 8.21], [0.0, 5.35, 8.88], [3.85, 1.12, 9.03], [7.02, 1.12, 9.03], [3.62, 3.26, 8.99], [7.25, 3.26, 8.99], [0.0, 3.21, 8.98], [3.39, 5.39, 9.16], [7.48, 5.39, 9.16], [0.0, 1.06, 9.3], [5.44, 7.25, 10.02], [2.0, 11.48, 10.11], [8.87, 11.48, 10.11], [5.44, 9.35, 10.27], [1.82, 9.41, 10.26], [9.05, 9.41, 10.26], [1.63, 7.3, 10.29], [9.24, 7.3, 10.29], [5.44, 11.43, 10.4], [0.0, 12.23, 11.23], [0.0, 6.01, 11.22], [7.24, 0.44, 11.22], [3.61, 6.46, 11.22], [3.63, 0.44, 11.22], [7.26, 6.46, 11.22], [0.0, 3.62, 11.17], [0.0, 9.81, 11.24], [7.25, 2.94, 11.18], [3.62, 9.0, 11.24], [3.62, 2.94, 11.18], [7.25, 9.0, 11.24], [5.43, 5.33, 12.08], [9.21, 1.15, 12.18], [1.66, 1.15, 12.18], [9.06, 3.25, 12.26], [1.81, 3.25, 12.26], [5.43, 3.25, 12.26], [8.9, 5.33, 12.36], [1.97, 5.33, 12.36], [5.43, 1.15, 12.44], [0.0, 7.28, 13.14], [7.4, 11.46, 13.22], [3.46, 11.46, 13.22], [0.0, 9.38, 13.31], [7.25, 9.38, 13.31], [3.62, 9.38, 13.31], [7.1, 7.28, 13.4], [3.77, 7.28, 13.4], [0.0, 11.46, 13.49], [5.43, 12.2, 14.36], [5.43, 6.07, 14.36], [1.81, 0.37, 14.36], [9.06, 6.51, 14.36], [9.06, 0.37, 14.36], [1.81, 6.51, 14.36], [5.43, 3.65, 14.36], [5.43, 9.78, 14.36], [1.81, 2.91, 14.36], [9.06, 9.04, 14.36], [9.06, 2.91, 14.36], [1.81, 9.04, 14.36], [0.0, 5.33, 15.22], [3.77, 1.15, 15.31], [7.1, 1.15, 15.31], [3.62, 3.25, 15.4], [7.25, 3.25, 15.4], [0.0, 3.25, 15.4], [3.46, 5.33, 15.49], [7.4, 5.33, 15.49], [0.0, 1.15, 15.58], [5.43, 7.28, 16.27], [1.97, 11.46, 16.36], [8.9, 11.46, 16.36], [5.43, 9.38, 16.45], [1.81, 9.38, 16.45], [9.06, 9.38, 16.45], [1.66, 7.28, 16.53], [9.21, 7.28, 16.53], [5.43, 11.46, 16.63], [0.0, 12.2, 17.49], [0.0, 6.07, 17.49], [7.25, 0.37, 17.49], [3.62, 6.51, 17.49], [3.62, 0.37, 17.49], [7.25, 6.51, 17.49], [0.0, 3.65, 17.49], [0.0, 9.78, 17.49], [7.25, 2.91, 17.49], [3.62, 9.04, 17.49], [3.62, 2.91, 17.49], [7.25, 9.04, 17.49], [5.43, 5.33, 18.36], [9.21, 1.15, 18.45], [1.66, 1.15, 18.45], [9.06, 3.25, 18.54], [1.81, 3.25, 18.54], [5.43, 3.25, 18.54], [8.9, 5.33, 18.63], [1.97, 5.33, 18.63], [5.43, 1.15, 18.71], [0.0, 7.28, 19.41], [7.4, 11.46, 19.49], [3.46, 11.46, 19.49], [0.0, 9.38, 19.58], [7.25, 9.38, 19.58], [3.62, 9.38, 19.58], [7.11, 7.29, 19.66], [3.76, 7.29, 19.66], [0.0, 11.46, 19.77], [5.43, 12.15, 20.58], [5.43, 6.08, 20.58], [1.81, 0.36, 20.59], [9.06, 6.53, 20.58], [9.06, 0.36, 20.59], [1.81, 6.53, 20.59], [5.43, 3.65, 20.64], [5.43, 9.75, 20.67], [1.8, 2.9, 20.65], [9.06, 9.06, 20.64], [9.07, 2.9, 20.64], [1.81, 9.06, 20.64], [0.0, 5.29, 21.52], [3.79, 1.16, 21.55], [7.08, 1.17, 21.54], [3.62, 3.28, 21.69], [7.25, 3.28, 21.68], [0.0, 3.21, 21.71], [3.45, 5.37, 21.72], [7.41, 5.37, 21.72], [10.87, 1.11, 21.89], [5.43, 7.35, 22.49], [2.0, 11.46, 22.63], [8.86, 11.46, 22.62], [5.43, 9.38, 22.89], [1.84, 9.37, 22.77], [9.03, 9.37, 22.76], [1.61, 7.27, 22.77], [9.25, 7.27, 22.77], [5.44, 11.43, 22.89], [10.87, 12.17, 23.72], [10.87, 5.99, 23.66], [7.23, 0.45, 23.6], [3.61, 6.5, 23.63], [3.64, 0.45, 23.61], [7.26, 6.5, 23.62], [10.87, 3.55, 23.82], [10.87, 9.85, 23.69], [7.32, 2.89, 23.75], [3.57, 8.92, 23.94], [3.57, 2.9, 23.76], [7.3, 8.92, 23.94], [5.44, 5.25, 24.2], [9.12, 1.03, 24.78], [1.74, 1.04, 24.77], [9.06, 3.2, 24.95], [1.81, 3.2, 24.95], [5.44, 3.26, 24.84], [8.83, 5.32, 24.73], [2.04, 5.32, 24.72], [5.44, 1.15, 24.68], [1.37, 11.48, 39.17], [9.46, 11.48, 39.17], [8.12, 9.44, 37.91], [10.84, 9.44, 37.84], [9.48, 11.48, 36.34], [1.32, 11.48, 36.34], [10.83, 9.44, 34.94], [8.12, 9.44, 34.96], [1.33, 11.48, 33.51], [9.48, 11.48, 33.51], [8.12, 9.44, 32.09], [10.84, 9.44, 32.09], [9.49, 11.5, 30.6], [1.32, 11.5, 30.6], [10.85, 9.48, 29.33], [8.1, 9.44, 29.37], [1.33, 10.62, 27.19], [9.46, 10.66, 27.24], [7.97, 9.02, 25.81], [10.74, 8.7, 25.55], [6.8, 11.48, 39.17], [4.02, 11.48, 39.17], [2.69, 9.44, 37.91], [5.41, 9.44, 37.84], [4.05, 11.48, 36.34], [6.76, 11.48, 36.34], [5.4, 9.44, 34.94], [2.68, 9.44, 34.96], [6.76, 11.48, 33.51], [4.04, 11.48, 33.51], [2.68, 9.44, 32.09], [5.4, 9.44, 32.09], [4.04, 11.5, 30.67], [6.77, 11.5, 30.67], [5.41, 9.44, 29.29], [2.7, 9.42, 29.38], [6.86, 11.3, 27.74], [3.94, 11.22, 27.71], [2.95, 9.07, 25.81], [5.46, 9.38, 26.4], [1.37, 3.31, 39.17], [9.46, 3.31, 39.17], [8.12, 1.26, 37.91], [10.84, 1.26, 37.84], [9.48, 3.31, 36.34], [1.32, 3.31, 36.34], [10.83, 1.26, 34.94], [8.12, 1.26, 34.96], [1.33, 3.31, 33.51], [9.48, 3.31, 33.51], [8.12, 1.26, 32.09], [10.84, 1.26, 32.09], [9.45, 3.31, 30.63], [1.35, 3.31, 30.63], [10.85, 1.33, 29.53], [8.09, 1.21, 29.16], [1.36, 3.16, 27.67], [9.51, 3.17, 27.68], [8.35, 0.87, 26.6], [10.87, 0.73, 27.14], [6.8, 3.31, 39.17], [4.02, 3.31, 39.17], [2.69, 1.26, 37.91], [5.41, 1.26, 37.84], [4.05, 3.31, 36.34], [6.76, 3.31, 36.34], [5.4, 1.26, 34.94], [2.68, 1.26, 34.96], [6.76, 3.31, 33.51], [4.04, 3.31, 33.51], [2.68, 1.26, 32.09], [5.4, 1.26, 32.09], [4.04, 3.33, 30.62], [6.76, 3.33, 30.61], [5.41, 1.27, 29.42], [2.73, 1.2, 29.15], [6.83, 3.33, 27.56], [4.03, 3.39, 27.66], [2.5, 0.83, 26.59], [5.34, 1.11, 26.94], [1.37, 7.4, 39.17], [9.46, 7.39, 39.17], [8.12, 5.35, 37.91], [10.84, 5.35, 37.84], [9.48, 7.39, 36.34], [1.32, 7.39, 36.34], [10.83, 5.35, 34.94], [8.12, 5.35, 34.96], [1.33, 7.4, 33.51], [9.48, 7.4, 33.51], [8.12, 5.35, 32.09], [10.84, 5.35, 32.09], [9.48, 7.38, 30.64], [1.32, 7.38, 30.64], [10.83, 5.33, 29.45], [8.14, 5.35, 29.17], [1.37, 7.73, 27.64], [9.5, 7.68, 27.72], [8.25, 5.53, 26.59], [0.01, 5.44, 26.93], [6.8, 7.4, 39.17], [4.02, 7.39, 39.17], [2.69, 5.35, 37.91], [5.41, 5.35, 37.84], [4.05, 7.39, 36.34], [6.76, 7.39, 36.34], [5.4, 5.35, 34.94], [2.68, 5.35, 34.96], [6.76, 7.4, 33.51], [4.04, 7.4, 33.51], [2.68, 5.35, 32.09], [5.4, 5.35, 32.09], [4.04, 7.35, 30.69], [6.76, 7.35, 30.69], [5.4, 5.36, 29.19], [2.65, 5.38, 29.17], [6.82, 7.47, 27.81], [4.04, 7.48, 27.81], [2.62, 5.53, 26.58], [5.43, 5.52, 26.55]], "relaxed_positions_A": [[0.0, 7.45, 6.91], [7.38, 11.36, 7.05], [3.5, 11.36, 7.05], [0.0, 9.47, 7.16], [7.25, 9.35, 7.17], [3.63, 9.35, 7.16], [7.14, 7.33, 7.09], [3.74, 7.34, 7.09], [0.0, 11.48, 7.2], [5.44, 12.05, 8.22], [5.44, 6.12, 8.13], [1.85, 0.36, 8.16], [9.1, 6.65, 8.17], [9.02, 0.36, 8.16], [1.78, 6.65, 8.17], [5.44, 3.82, 8.12], [5.44, 9.69, 8.22], [1.82, 2.72, 8.08], [9.07, 9.06, 8.21], [9.05, 2.72, 8.08], [1.81, 9.06, 8.21], [0.0, 5.35, 8.88], [3.85, 1.12, 9.03], [7.02, 1.12, 9.03], [3.62, 3.26, 8.99], [7.25, 3.26, 8.99], [0.0, 3.21, 8.98], [3.39, 5.39, 9.16], [7.48, 5.39, 9.16], [0.0, 1.06, 9.3], [5.44, 7.25, 10.02], [2.0, 11.48, 10.11], [8.87, 11.48, 10.11], [5.44, 9.35, 10.27], [1.82, 9.41, 10.26], [9.05, 9.41, 10.26], [1.63, 7.3, 10.29], [9.24, 7.3, 10.29], [5.44, 11.43, 10.4], [0.0, 12.23, 11.23], [0.0, 6.01, 11.22], [7.24, 0.44, 11.22], [3.61, 6.46, 11.22], [3.63, 0.44, 11.22], [7.26, 6.46, 11.22], [0.0, 3.62, 11.17], [0.0, 9.81, 11.24], [7.25, 2.94, 11.18], [3.62, 9.0, 11.24], [3.62, 2.94, 11.18], [7.25, 9.0, 11.24], [5.43, 5.33, 12.08], [9.21, 1.15, 12.18], [1.66, 1.15, 12.18], [9.06, 3.25, 12.26], [1.81, 3.25, 12.26], [5.43, 3.25, 12.26], [8.9, 5.33, 12.36], [1.97, 5.33, 12.36], [5.43, 1.15, 12.44], [0.0, 7.28, 13.14], [7.4, 11.46, 13.22], [3.46, 11.46, 13.22], [0.0, 9.38, 13.31], [7.25, 9.38, 13.31], [3.62, 9.38, 13.31], [7.1, 7.28, 13.4], [3.77, 7.28, 13.4], [0.0, 11.46, 13.49], [5.43, 12.2, 14.36], [5.43, 6.07, 14.36], [1.81, 0.37, 14.36], [9.06, 6.51, 14.36], [9.06, 0.37, 14.36], [1.81, 6.51, 14.36], [5.43, 3.65, 14.36], [5.43, 9.78, 14.36], [1.81, 2.91, 14.36], [9.06, 9.04, 14.36], [9.06, 2.91, 14.36], [1.81, 9.04, 14.36], [0.0, 5.33, 15.22], [3.77, 1.15, 15.31], [7.1, 1.15, 15.31], [3.62, 3.25, 15.4], [7.25, 3.25, 15.4], [0.0, 3.25, 15.4], [3.46, 5.33, 15.49], [7.4, 5.33, 15.49], [0.0, 1.15, 15.58], [5.43, 7.28, 16.27], [1.97, 11.46, 16.36], [8.9, 11.46, 16.36], [5.43, 9.38, 16.45], [1.81, 9.38, 16.45], [9.06, 9.38, 16.45], [1.66, 7.28, 16.53], [9.21, 7.28, 16.53], [5.43, 11.46, 16.63], [0.0, 12.2, 17.49], [0.0, 6.07, 17.49], [7.25, 0.37, 17.49], [3.62, 6.51, 17.49], [3.62, 0.37, 17.49], [7.25, 6.51, 17.49], [0.0, 3.65, 17.49], [0.0, 9.78, 17.49], [7.25, 2.91, 17.49], [3.62, 9.04, 17.49], [3.62, 2.91, 17.49], [7.25, 9.04, 17.49], [5.43, 5.33, 18.36], [9.21, 1.15, 18.45], [1.66, 1.15, 18.45], [9.06, 3.25, 18.54], [1.81, 3.25, 18.54], [5.43, 3.25, 18.54], [8.9, 5.33, 18.63], [1.97, 5.33, 18.63], [5.43, 1.15, 18.71], [0.0, 7.28, 19.41], [7.4, 11.46, 19.49], [3.46, 11.46, 19.49], [0.0, 9.38, 19.58], [7.25, 9.38, 19.58], [3.62, 9.38, 19.58], [7.11, 7.29, 19.64], [3.76, 7.29, 19.64], [-0.0, 11.47, 19.75], [5.43, 12.15, 20.6], [5.43, 6.09, 20.59], [1.81, 0.36, 20.61], [9.06, 6.53, 20.6], [9.06, 0.36, 20.61], [1.8, 6.53, 20.6], [5.43, 3.66, 20.64], [5.43, 9.76, 20.66], [1.8, 2.89, 20.64], [9.06, 9.05, 20.63], [9.07, 2.89, 20.64], [1.81, 9.05, 20.63], [0.0, 5.3, 21.52], [3.79, 1.17, 21.55], [7.08, 1.17, 21.54], [3.61, 3.29, 21.69], [7.25, 3.29, 21.69], [-0.0, 3.21, 21.73], [3.45, 5.37, 21.71], [7.41, 5.37, 21.7], [10.87, 1.1, 21.89], [5.43, 7.35, 22.47], [2.01, 11.45, 22.6], [8.85, 11.45, 22.6], [5.44, 9.38, 22.9], [1.84, 9.37, 22.76], [9.03, 9.37, 22.76], [1.61, 7.28, 22.76], [9.25, 7.27, 22.75], [5.43, 11.43, 22.87], [10.86, 12.19, 23.75], [10.87, 5.99, 23.68], [7.23, 0.45, 23.62], [3.62, 6.5, 23.64], [3.64, 0.45, 23.62], [7.25, 6.5, 23.63], [10.86, 3.55, 23.83], [10.87, 9.87, 23.66], [7.31, 2.9, 23.74], [3.57, 8.92, 23.93], [3.56, 2.9, 23.75], [7.3, 8.91, 23.92], [5.43, 5.27, 24.17], [9.12, 1.03, 24.76], [1.74, 1.04, 24.74], [9.04, 3.2, 24.97], [1.81, 3.2, 24.96], [5.44, 3.28, 24.85], [8.83, 5.33, 24.7], [2.04, 5.33, 24.7], [5.43, 1.17, 24.65], [1.38, 11.47, 39.14], [9.47, 11.47, 39.14], [8.13, 9.42, 37.87], [10.85, 9.42, 37.8], [9.49, 11.47, 36.31], [1.33, 11.47, 36.3], [10.84, 9.42, 34.91], [8.13, 9.42, 34.92], [1.33, 11.47, 33.48], [9.48, 11.47, 33.48], [8.12, 9.42, 32.05], [10.84, 9.42, 32.05], [9.5, 11.5, 30.56], [1.33, 11.49, 30.57], [10.85, 9.46, 29.3], [8.12, 9.42, 29.35], [1.32, 10.63, 27.12], [9.46, 10.67, 27.2], [7.95, 9.05, 25.8], [10.71, 8.71, 25.51], [6.81, 11.47, 39.14], [4.03, 11.47, 39.14], [2.69, 9.42, 37.87], [5.41, 9.42, 37.8], [4.06, 11.47, 36.31], [6.76, 11.47, 36.3], [5.41, 9.42, 34.91], [2.69, 9.42, 34.92], [6.77, 11.47, 33.48], [4.05, 11.47, 33.48], [2.69, 9.42, 32.05], [5.41, 9.42, 32.05], [4.05, 11.47, 30.63], [6.78, 11.49, 30.65], [5.41, 9.42, 29.28], [2.68, 9.41, 29.34], [6.88, 11.32, 27.77], [3.91, 11.23, 27.71], [3.0, 9.13, 25.81], [5.48, 9.44, 26.44], [1.38, 3.29, 39.14], [9.47, 3.29, 39.14], [8.13, 1.25, 37.87], [10.85, 1.25, 37.8], [9.49, 3.29, 36.31], [1.33, 3.29, 36.3], [10.84, 1.25, 34.91], [8.13, 1.25, 34.92], [1.33, 3.29, 33.48], [9.48, 3.29, 33.48], [8.12, 1.25, 32.05], [10.84, 1.25, 32.05], [9.44, 3.3, 30.63], [1.37, 3.31, 30.62], [10.85, 1.34, 29.51], [8.09, 1.23, 29.16], [1.35, 3.14, 27.66], [9.52, 3.16, 27.68], [8.35, 0.87, 26.6], [10.86, 0.73, 27.13], [6.81, 3.29, 39.14], [4.03, 3.29, 39.14], [2.69, 1.25, 37.87], [5.41, 1.25, 37.8], [4.06, 3.29, 36.31], [6.76, 3.29, 36.3], [5.41, 1.25, 34.91], [2.69, 1.25, 34.92], [6.77, 3.29, 33.48], [4.05, 3.29, 33.48], [2.69, 1.25, 32.05], [5.41, 1.25, 32.05], [4.06, 3.33, 30.55], [6.75, 3.33, 30.55], [5.41, 1.24, 29.39], [2.74, 1.21, 29.15], [6.86, 3.29, 27.43], [4.02, 3.35, 27.51], [2.5, 0.83, 26.59], [5.35, 1.06, 26.9], [1.38, 7.38, 39.14], [9.47, 7.38, 39.14], [8.13, 5.34, 37.87], [10.85, 5.33, 37.8], [9.49, 7.38, 36.31], [1.33, 7.38, 36.3], [10.84, 5.34, 34.91], [8.13, 5.33, 34.92], [1.33, 7.38, 33.48], [9.48, 7.38, 33.48], [8.12, 5.34, 32.05], [10.84, 5.34, 32.05], [9.48, 7.36, 30.6], [1.32, 7.36, 30.59], [10.83, 5.3, 29.46], [8.14, 5.34, 29.13], [1.39, 7.74, 27.53], [9.52, 7.69, 27.67], [8.27, 5.53, 26.57], [0.02, 5.44, 26.95], [6.81, 7.38, 39.14], [4.03, 7.38, 39.14], [2.69, 5.34, 37.87], [5.41, 5.33, 37.8], [4.06, 7.38, 36.31], [6.76, 7.38, 36.3], [5.41, 5.34, 34.91], [2.69, 5.33, 34.92], [6.77, 7.38, 33.48], [4.05, 7.38, 33.48], [2.69, 5.34, 32.05], [5.41, 5.34, 32.05], [4.04, 7.33, 30.64], [6.76, 7.33, 30.64], [5.4, 5.35, 29.22], [2.66, 5.36, 29.13], [6.84, 7.48, 27.76], [4.05, 7.5, 27.76], [2.63, 5.54, 26.56], [5.45, 5.51, 26.6]], "largest_force_eV_per_A": 0.049}, "run_times": ["structure search with the learned potential PET-MAD and D3 (300 atoms): 1,013 s on 16 vCPUs (AMD EPYC).", "r²SCAN+rVV10 potentials and edges of a bulk crystal in our DFT code (30 atoms): 14 s on 16 vCPUs (Intel Xeon).", "HSE06 band edges of a bulk crystal in our DFT code (30 atoms): 16 s on 60 vCPUs (AMD EPYC).", "r²SCAN+rVV10 relaxation of a slab in our DFT code, 7 runs (120 to 300 atoms): 140 to 3,232 s each on 16 vCPUs (Intel Xeon).", "r²SCAN+rVV10 single point of a slab in our DFT code, 3 runs (300 atoms): 609 to 760 s each on 60 vCPUs (AMD EPYC, Intel Xeon).", "r²SCAN+rVV10 single point of a slab in our DFT code, 4 runs (120 to 180 atoms): 150 to 385 s each on 16 vCPUs (Intel Xeon)."]}